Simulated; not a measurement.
{"subject": "Diffusion of Zn along the coincidence interface of Cu(111) with bcc Ta(110)", "series": ["Solutes and the host's own atoms diffusing along the coincidence interface of Cu(111) with bcc Ta(110), in which the moving element changes", "Diffusion of Zn along interfaces of Cu (fcc), in which the liner or cap changes"], "method": "Plane-wave PAW r²SCAN, at a cutoff of 450 eV, with no spin–orbit coupling, zero-point energy, tunnelling or entropy. The periodic cell has 138 sites and one defect, 8.8 Å from its images. Its size is fixed, as are the atoms at its second interface, 14.7 Å away through the Cu and 9.3 Å on the other side. The perfect crystal's cell has 108 sites, and meshes that are about as dense. A learned potential proposed the defect's forms and the hops between them, some of several atoms at once, from 4.5 Å into the Cu, where heights are negative, to 1.0 Å beyond the interface. The guest wasn't tried on the sites of the Ta or inside that, where it may lie lower. An optimiser of ours then relaxed on r²SCAN's forces the forms that might be lowest, and the forms and saddles of the lowest routes, aiming at 0.03 eV/Å, on 5 k-points and with a Gaussian smearing of 0.25 eV. Those runs had no spin. It passed by those of the host's hops that the potential, corrected by the case's DFT results, put about 0.3 eV or more under their route's top. Hops in which atoms pass from site to site in a ring round the cell were left out. Each relaxed hop was traced from end to end, in steps that move no atom by more than about 1 Å, so a short one may have no points but its ends and its top. No frequencies were calculated. Each energy is a single point on 31 k-points, with a search for lower electronic states, extrapolated from a smearing of 0.15 eV. There the program solves a few k-points and interpolates to the rest, and the search's trials take a coarser mesh. The other methods are such single points on r²SCAN's deciding structures, on 31 k-points, scaled to their own volume of Cu: PBEsol (360 eV, lengths × 0.9964) and RPBE (360 eV, lengths × 1.0269). Lengths, charges and moments are r²SCAN's. A route is a chain of hops that carries Zn on without end, at least partly along the named direction, and its migration barrier is its highest point over that defect's lowest form. A guest and its vacancy or extra atom travel together, within about half the cell's width, so routes on which they part are left out. Each activation energy counts from the lowest state in its own cell, so where the interface binds the mover it can have a higher one than the crystal and still carry more. An activation energy adds the cost of forming that defect from the lowest state of Zn in the same cell, with the host's atoms taken from or given to the perfect crystal.", "known_errors": "In random cases without a gap, a second search, twice as hard and on another potential, changed the easiest direction's value by 0.03 eV on average (2% of the mean value), and by over 0.1 eV in 4 of 32, and the other direction's by 0.02 eV on average (1% of the mean value), and by over 0.1 eV in 3 of 32. In tests, mostly of metals' grain boundaries, a new search in a cell of about twice the area changed the easiest direction's value by 0.15 eV on average (8% of the mean value), and by over 0.1 eV in 7 of 12, and the other direction's by 0.13 eV on average (6% of the mean value), and by over 0.1 eV in 3 of 11. One ordered boundary or interface at 0 K isn't a real one, which is more disordered and has many routes.", "lab_check": "This sort missed its lab check, of activation energies along wires' interfaces. Differences between liners or caps were off by 0.39 eV, or 128% of their measured size. Real liners and caps are often amorphous, and ours are crystals.", "clean_interface": {"method": "r²SCAN", "surface_cells_of_wire_and_partner": [14, 10], "angle_between_their_shortest_lattice_vectors_deg": 10.2, "wire_strain_percent": 0, "partner_principal_strains_percent": [3.1, -2.7], "wire_thickness_A": 14.7, "partner_thickness_A": 9.2, "wire_atoms_in_a_full_layer": 14, "wire_atoms_added_at_the_interface": 0, "wires_outer_layers": [{"atoms": 14, "spacing_from_the_partners_first_layer_A": 2.31}], "pairs_across_the_interface": {"Cu-Ta": {"shortest_A": 2.53, "within_3.62_A": {"pairs_per_nm2": 58.1, "mean_A": 2.99}}}, "work_of_separation_J_m2": 3.49, "work_of_parting_one_layer_within_the_wire_J_m2": 3.08, "found_by": "learned potentials' searches over translations and the number of the wire's atoms, with the lowest forms relaxed in r²SCAN. The orientation and termination were chosen, and the interface was kept sharp."}, "in_the_perfect_crystal": [{"defect": "Zn on a site", "searched": {"PET-MAD": {"starts": 5, "forms": 1}, "r²SCAN": {"forms": 1}}, "forms": [{"form": "A", "Zn": {"neighbours_A": {"Cu": [2.54, 2.54, 2.54, 2.54, 2.54, 2.54, 2.54, 2.54, 2.54, 2.55, 2.55, 2.55]}, "next_atom_beyond_those_A": 3.58, "Voronoi_volume_A3": 11.6, "from_the_nearest_Cu_site_A": 0.0, "Bader_charge_e": 0.24}, "over_the_lowest_form_eV": {"r²SCAN": 0.0}}], "lowest_form_over_the_lowest_state_of_Zn_here_eV": {"r²SCAN": 0.0, "PBEsol": 0.0, "RPBE": 0.0}}, {"defect": "Zn in place of Cu, with one Cu vacancy", "searched": {"PET-MAD": {"starts": 20, "forms": 8, "paths": 21}, "r²SCAN": {"forms": 8, "paths": 2, "further_tops_looked_at": 9}}, "forms": [{"form": "A", "Zn": {"neighbours_A": {"Cu": [2.5, 2.51, 2.51, 2.51, 2.53, 2.53, 2.56, 2.56, 2.57, 2.57, 2.6]}, "next_atom_beyond_those_A": 3.5, "Voronoi_volume_A3": 12.6, "from_the_nearest_Cu_site_A": 0.07, "Bader_charge_e": 0.24}, "emptiest_Cu_site_before_it_was_emptied": {"neighbours_A": {"Cu": [2.53, 2.53, 2.53, 2.53, 2.53, 2.53, 2.53, 2.53, 2.53, 2.53, 2.53, 2.53]}, "next_atom_beyond_those_A": 3.58, "Voronoi_volume_A3": 11.4}, "nearest_atom_to_that_site_now_A": 2.46, "Zn_to_that_A": 2.46, "over_the_lowest_form_eV": {"r²SCAN": 0.0}}, {"form": "B", "Zn": {"neighbours_A": {"Cu": [2.54, 2.54, 2.54, 2.54, 2.54, 2.54, 2.55, 2.55, 2.55, 2.55, 2.55, 2.55]}, "next_atom_beyond_those_A": 3.58, "Voronoi_volume_A3": 11.7, "from_the_nearest_Cu_site_A": 0.0, "Bader_charge_e": 0.25}, "emptiest_Cu_site_before_it_was_emptied": {"neighbours_A": {"Cu": [2.53, 2.53, 2.53, 2.53, 2.53, 2.53, 2.53, 2.53, 2.53, 2.53, 2.53, 2.53]}, "next_atom_beyond_those_A": 3.58, "Voronoi_volume_A3": 11.4}, "nearest_atom_to_that_site_now_A": 2.49, "Zn_to_that_A": 7.58, "over_the_lowest_form_eV": {"r²SCAN": 0.06}}, {"form": "C", "Zn": {"neighbours_A": {"Cu": [2.53, 2.54, 2.54, 2.54, 2.54, 2.54, 2.55, 2.55, 2.55, 2.55, 2.55, 2.55]}, "next_atom_beyond_those_A": 3.57, "Voronoi_volume_A3": 11.7, "from_the_nearest_Cu_site_A": 0.01, "Bader_charge_e": 0.24}, "emptiest_Cu_site_before_it_was_emptied": {"neighbours_A": {"Cu": [2.53, 2.53, 2.53, 2.53, 2.53, 2.53, 2.53, 2.53, 2.53, 2.53, 2.53, 2.53]}, "next_atom_beyond_those_A": 3.58, "Voronoi_volume_A3": 11.4}, "nearest_atom_to_that_site_now_A": 2.49, "Zn_to_that_A": 4.37, "over_the_lowest_form_eV": {"r²SCAN": 0.07}}], "lowest_form_over_the_lowest_state_of_Zn_here_eV": {"r²SCAN": 1.09, "PBEsol": 1.18, "RPBE": 0.94}, "main_hops": [{"hop": 1, "between_forms": ["A", "A"], "atoms_that_move_A": [["Zn", 2.39]], "Zn_at_the_top": {"neighbours_A": {"Cu": [2.34, 2.35, 2.35, 2.35, 2.73, 2.73, 2.74, 2.74]}, "next_atom_beyond_those_A": 3.32, "Voronoi_volume_A3": 14.5, "Bader_charge_e": 0.32}, "top_over_its_two_ends_eV": {"r²SCAN": [0.59, 0.59]}, "top_over_the_lowest_form_eV": {"r²SCAN": 0.59}}, {"hop": 2, "between_forms": ["A", "C"], "atoms_that_move_A": [["Cu", 2.46]], "Cu_at_the_top": {"neighbours_A": {"Cu": [2.33, 2.34, 2.34, 2.34, 2.72, 2.72, 2.72, 2.72]}, "next_atom_beyond_those_A": 3.27, "Voronoi_volume_A3": 14.4, "Bader_charge_e": 0.08}, "top_over_its_two_ends_eV": {"r²SCAN": [0.81, 0.74]}, "top_over_the_lowest_form_eV": {"r²SCAN": 0.81}}], "lowest_route_in_any_direction": {"hops_in_a_repeat": 7, "repeat_A": 2.53, "highest_hop": 2, "migration_barrier_eV": {"r²SCAN": 0.81, "PBEsol": 0.82, "RPBE": 0.7}}}, {"defect": "Zn as an interstitial, or on a site beside an interstitial Cu atom", "not_calculated": "The learned potential put this defect's forms, and any routes that it found, over 1 eV above another's."}], "at_the_interface": [{"defect": "Zn on a site", "searched": {"PET-MAD": {"starts": 44, "forms": 28}, "r²SCAN": {"forms": 18}}, "forms": [{"form": "A", "Zn": {"height_A": -3.1, "neighbours_A": {"Cu": [2.5, 2.51, 2.53, 2.54, 2.55, 2.55, 2.57, 2.61, 2.62, 2.63, 2.64, 2.66]}, "next_atom_beyond_those_A": 3.41, "Voronoi_volume_A3": 12.1, "from_the_nearest_Cu_site_A": 0.03, "Bader_charge_e": 0.23}, "over_the_lowest_form_eV": {"r²SCAN": 0.0}}, {"form": "B", "Zn": {"height_A": -3.19, "neighbours_A": {"Cu": [2.52, 2.53, 2.54, 2.55, 2.55, 2.56, 2.56, 2.56, 2.57, 2.57, 2.59, 2.61]}, "next_atom_beyond_those_A": 3.48, "Voronoi_volume_A3": 11.8, "from_the_nearest_Cu_site_A": 0.02, "Bader_charge_e": 0.23}, "over_the_lowest_form_eV": {"r²SCAN": 0.03}}, {"form": "C", "Zn": {"height_A": -3.28, "neighbours_A": {"Cu": [2.47, 2.5, 2.52, 2.52, 2.55, 2.55, 2.56, 2.56, 2.56, 2.56, 2.62, 2.65]}, "next_atom_beyond_those_A": 3.5, "Voronoi_volume_A3": 11.7, "from_the_nearest_Cu_site_A": 0.04, "Bader_charge_e": 0.23}, "over_the_lowest_form_eV": {"r²SCAN": 0.06}}], "lowest_form_over_the_lowest_state_of_Zn_here_eV": {"r²SCAN": 0.0, "PBEsol": 0.0, "RPBE": 0.0}}, {"defect": "Zn in place of Cu, with one Cu vacancy", "searched": {"PET-MAD": {"starts": 292, "forms": 234, "paths": 314}, "r²SCAN": {"forms": 36, "paths": 16, "further_tops_looked_at": 7}}, "forms": [{"form": "A", "Zn": {"height_A": -3.13, "neighbours_A": {"Cu": [2.49, 2.49, 2.51, 2.53, 2.56, 2.57, 2.58, 2.59, 2.6, 2.62, 2.63]}, "next_atom_beyond_those_A": 3.26, "Voronoi_volume_A3": 12.8, "from_the_nearest_Cu_site_A": 0.17, "Bader_charge_e": 0.25}, "emptiest_Cu_site_before_it_was_emptied": {"height_A": -1.41, "neighbours_A": {"Cu": [2.41, 2.42, 2.43, 2.45, 2.46, 2.49, 2.5, 2.53, 2.62], "Ta": [2.53]}, "next_atom_beyond_those_A": 3.44, "Voronoi_volume_A3": 11.8}, "nearest_atom_to_that_site_now_A": 2.27, "Zn_to_that_A": 2.31, "over_the_lowest_form_eV": {"r²SCAN": 0.0}}, {"form": "B", "Zn": {"height_A": -3.18, "neighbours_A": {"Cu": [2.47, 2.49, 2.5, 2.53, 2.56, 2.57, 2.57, 2.58, 2.59, 2.59, 2.6]}, "next_atom_beyond_those_A": 3.29, "Voronoi_volume_A3": 12.6, "from_the_nearest_Cu_site_A": 0.28, "Bader_charge_e": 0.24}, "emptiest_Cu_site_before_it_was_emptied": {"height_A": -1.41, "neighbours_A": {"Cu": [2.42, 2.44, 2.44, 2.45, 2.47, 2.48, 2.49, 2.5, 2.63], "Ta": [2.54]}, "next_atom_beyond_those_A": 3.35, "Voronoi_volume_A3": 11.9}, "nearest_atom_to_that_site_now_A": 2.1, "Zn_to_that_A": 2.19, "over_the_lowest_form_eV": {"r²SCAN": 0.02}}, {"form": "C", "Zn": {"height_A": -1.88, "neighbours_A": {"Cu": [2.34, 2.35, 2.39, 2.47, 2.52, 2.57, 2.68, 2.9], "Ta": [2.82]}, "next_atom_beyond_those_A": 2.95, "Voronoi_volume_A3": 13.8, "from_the_nearest_Cu_site_A": 0.76, "Bader_charge_e": 0.16}, "emptiest_Cu_site_before_it_was_emptied": {"height_A": -3.28, "neighbours_A": {"Cu": [2.44, 2.49, 2.49, 2.5, 2.51, 2.52, 2.53, 2.54, 2.55, 2.56, 2.59, 2.73]}, "next_atom_beyond_those_A": 3.44, "Voronoi_volume_A3": 11.5}, "nearest_atom_to_that_site_now_A": 1.72, "Zn_to_that_A": 1.72, "over_the_lowest_form_eV": {"r²SCAN": 0.53}}, {"form": "D", "Zn": {"height_A": -3.26, "neighbours_A": {"Cu": [2.4, 2.48, 2.49, 2.5, 2.55, 2.56, 2.58, 2.59, 2.59, 2.6, 2.69]}, "next_atom_beyond_those_A": 3.31, "Voronoi_volume_A3": 12.5, "from_the_nearest_Cu_site_A": 0.17, "Bader_charge_e": 0.25}, "emptiest_Cu_site_before_it_was_emptied": {"height_A": -1.2, "neighbours_A": {"Cu": [2.41, 2.41, 2.43, 2.5, 2.54, 2.56, 2.59, 2.6, 2.69], "Ta": [2.7, 2.79]}, "next_atom_beyond_those_A": 3.46, "Voronoi_volume_A3": 12.5}, "nearest_atom_to_that_site_now_A": 2.06, "Zn_to_that_A": 2.43, "over_the_lowest_form_eV": {"r²SCAN": 0.57}}, {"form": "E", "Zn": {"height_A": -1.32, "neighbours_A": {"Cu": [2.37, 2.41, 2.44, 2.48, 2.53, 2.56, 2.61, 2.75], "Ta": [2.8, 2.89]}, "next_atom_beyond_those_A": 3.25, "Voronoi_volume_A3": 13.5, "from_the_nearest_Cu_site_A": 0.13, "Bader_charge_e": 0.05}, "emptiest_Cu_site_before_it_was_emptied": {"height_A": -3.34, "neighbours_A": {"Cu": [2.41, 2.47, 2.48, 2.5, 2.51, 2.52, 2.52, 2.54, 2.55, 2.56, 2.6, 2.71]}, "next_atom_beyond_those_A": 3.46, "Voronoi_volume_A3": 11.4}, "nearest_atom_to_that_site_now_A": 2.24, "Zn_to_that_A": 2.42, "over_the_lowest_form_eV": {"r²SCAN": 0.63}}, {"form": "F", "Zn": {"height_A": -1.47, "neighbours_A": {"Cu": [2.4, 2.44, 2.45, 2.45, 2.45, 2.46, 2.5, 2.53, 2.67], "Ta": [2.62]}, "next_atom_beyond_those_A": 3.36, "Voronoi_volume_A3": 12.1, "from_the_nearest_Cu_site_A": 0.09, "Bader_charge_e": 0.04}, "emptiest_Cu_site_before_it_was_emptied": {"height_A": -3.34, "neighbours_A": {"Cu": [2.41, 2.47, 2.48, 2.5, 2.51, 2.52, 2.52, 2.54, 2.55, 2.56, 2.6, 2.71]}, "next_atom_beyond_those_A": 3.46, "Voronoi_volume_A3": 11.4}, "nearest_atom_to_that_site_now_A": 2.16, "Zn_to_that_A": 3.45, "over_the_lowest_form_eV": {"r²SCAN": 0.74}}], "lowest_form_over_the_lowest_state_of_Zn_here_eV": {"r²SCAN": 0.46, "PBEsol": 0.53, "RPBE": 0.52}, "main_hops": [{"hop": 1, "between_forms": ["one that isn't listed", "one that isn't listed"], "atoms_that_move_A": [["Zn", 2.56], ["Cu", 2.51], ["Cu", 2.21]], "Zn_at_the_top": {"height_A": -1.29, "neighbours_A": {"Cu": [2.29, 2.35, 2.4, 2.6, 2.67, 2.76], "Ta": [2.7, 2.88]}, "next_atom_beyond_those_A": 3.13, "Voronoi_volume_A3": 14.8, "Bader_charge_e": 0.01}, "top_over_the_lowest_form_eV": {"r²SCAN": 1.05}}, {"hop": 2, "between_forms": ["D", "E"], "atoms_that_move_A": [["Zn", 2.31]], "Zn_at_the_top": {"height_A": -2.23, "neighbours_A": {"Cu": [2.31, 2.33, 2.41, 2.44, 2.53, 2.57, 2.6]}, "next_atom_beyond_those_A": 2.87, "Voronoi_volume_A3": 14.2, "Bader_charge_e": 0.28}, "top_over_its_two_ends_eV": {"r²SCAN": [0.49, 0.43]}, "top_over_the_lowest_form_eV": {"r²SCAN": 1.06}}, {"hop": 3, "between_forms": ["F", "C"], "atoms_that_move_A": [["Cu", 2.3]], "Cu_at_the_top": {"height_A": -3.38, "neighbours_A": {"Cu": [2.31, 2.33, 2.42, 2.45, 2.51, 2.56, 2.67], "Zn": [2.46]}, "next_atom_beyond_those_A": 3.04, "Voronoi_volume_A3": 13.6, "Bader_charge_e": 0.02}, "top_over_its_two_ends_eV": {"r²SCAN": [0.39, 0.6]}, "top_over_the_lowest_form_eV": {"r²SCAN": 1.13}}], "lowest_route_along_[-101]": {"hops_in_a_repeat": 21, "repeat_A": {"[-101]": 7.58, "[1-21]": 4.38}, "highest_hop": 3, "migration_barrier_eV": {"r²SCAN": 1.13, "PBEsol": 1.16, "RPBE": 0.9}}, "lowest_route_along_[1-21]": {"hops_in_a_repeat": 21, "repeat_A": {"[-101]": 7.58, "[1-21]": 4.38}, "highest_hop": 3, "migration_barrier_eV": {"r²SCAN": 1.13, "PBEsol": 1.16, "RPBE": 0.9}}}, {"defect": "Zn as an interstitial, or on a site beside an interstitial Cu atom", "not_calculated": "The learned potential put this defect's forms, and any routes that it found, over 1 eV above another's."}], "result": {"in the perfect crystal": {"carried_in_r²SCAN_by": "Zn in place of Cu, with one Cu vacancy", "activation_energy_eV": {"r²SCAN": 1.91, "PBEsol": 2.01, "RPBE": 1.64}}, "along [-101]": {"carried_in_r²SCAN_by": "Zn in place of Cu, with one Cu vacancy", "activation_energy_eV": {"r²SCAN": 1.59, "PBEsol": 1.69, "RPBE": 1.42}}, "along [1-21]": {"carried_in_r²SCAN_by": "Zn in place of Cu, with one Cu vacancy", "activation_energy_eV": {"r²SCAN": 1.59, "PBEsol": 1.69, "RPBE": 1.42}}, "segregation_energy_eV_negative_if_bound": {"r²SCAN": -0.06, "PBEsol": -0.06, "RPBE": -0.09}, "easiest_top_over_the_lowest_state_in_the_perfect_crystal_eV": {"r²SCAN": 1.52, "PBEsol": 1.63, "RPBE": 1.33}, "easiest_direction_less_the_perfect_crystal_eV": {"r²SCAN": -0.32, "PBEsol": -0.32, "RPBE": -0.22}, "agreement": "The methods agree on the sign. In r²SCAN, PBEsol and RPBE the activation energy is lower along the interface. They span 0.10 eV, or 31% of the largest.", "with_the_segregation_energy_counted": {"about": "That difference plus the segregation energy is the change in the activation energy of the flux of Zn, while it's dilute and in equilibrium with the perfect crystal. A strongly bound one soon fills its sites, and then gains less.", "easiest_direction_less_the_perfect_crystal_eV": {"r²SCAN": -0.39, "PBEsol": -0.38, "RPBE": -0.31}, "agreement": "The methods agree on the sign. In r²SCAN, PBEsol and RPBE that flux has a lower activation energy along the interface. They span 0.08 eV, or 21% of the largest."}, "log10_rates": {"about": "The common logarithm of (kT/h) exp(−E/kT), per second, with that activation energy as E. The prefactor is assumed, and entropies and correlation are left out, so it may be off by a few powers of ten.", "at_100_C": {"easiest direction": {"r²SCAN": -8.6, "PBEsol": -9.9, "RPBE": -6.3, "spread": 3.6}, "perfect crystal": {"r²SCAN": -12.9, "PBEsol": -14.3, "RPBE": -9.3, "spread": 5.0}}, "at_400_C": {"easiest direction": {"r²SCAN": 1.2, "PBEsol": 0.5, "RPBE": 2.5, "spread": 2.0}, "perfect crystal": {"r²SCAN": -1.2, "PBEsol": -1.9, "RPBE": 0.9, "spread": 2.8}}}}, "structures": {"of": "Zn in place of Cu, with one Cu vacancy, at the interface, relaxed in r²SCAN", "cell_A": [[7.5846, 4.379, 0.0], [-2.5282, 8.7579, 0.0], [0.9129, 1.7468, 23.9855]], "interface_at_z_A": 11.99, "symbols": "Ta Ta Ta Ta Ta Ta Ta Ta Ta Ta Cu Cu Cu Cu Cu Cu Cu Cu Cu Cu Cu Cu Cu Cu Ta Ta Ta Ta Ta Ta Ta Ta Ta Ta Ta Ta Ta Ta Ta Ta Ta Ta Ta Ta Ta Ta Ta Ta Ta Ta Ta Ta Ta Ta Cu Cu Cu Cu Cu Cu Cu Cu Cu Cu Cu Cu Cu Cu Cu Cu Cu Cu Cu Cu Cu Cu Cu Cu Cu Cu Cu Cu Cu Cu Cu Cu Cu Cu Cu Cu Cu Cu Cu Cu Cu Cu Cu Cu Cu Cu Cu Cu Cu Cu Cu Cu Cu Cu Cu Cu Cu Cu Cu Cu Cu Cu Cu Cu Cu Cu Cu Cu Cu Cu Cu Cu Cu Cu Cu Cu Cu Cu Cu Cu Cu Cu Zn", "lowest_form_A": [[3.62, 4.77, 20.0], [0.04, 10.9, 20.0], [2.33, 9.19, 20.1], [1.36, 6.51, 20.11], [0.34, 3.87, 20.05], [6.9, 5.65, 20.02], [3.34, 11.82, 20.03], [-0.98, 8.27, 20.04], [5.62, 10.02, 20.08], [4.63, 7.39, 20.05], [4.9, 8.84, 22.41], [6.29, 11.15, 22.4], [5.03, 13.2, 22.3], [6.22, 6.82, 22.32], [1.11, 6.77, 22.62], [0.08, 9.01, 22.3], [1.11, 2.26, 22.24], [7.39, 9.02, 22.46], [2.48, 8.84, 22.6], [1.38, 11.19, 22.22], [2.27, 4.45, 22.22], [3.82, 10.99, 22.42], [5.09, 4.63, 22.24], [3.55, 6.62, 22.31], [6.24, 7.9, 13.15], [5.23, 5.27, 13.09], [4.96, 12.24, 13.1], [3.97, 9.63, 13.19], [2.96, 6.98, 13.19], [1.89, 4.37, 13.15], [0.94, 1.73, 13.08], [1.66, 11.37, 12.88], [0.73, 8.71, 13.16], [-0.35, 6.11, 13.17], [0.3, 3.91, 15.44], [6.88, 5.67, 15.39], [-0.97, 8.29, 15.42], [5.6, 10.05, 15.46], [4.6, 7.42, 15.46], [3.59, 4.78, 15.4], [0.07, 10.92, 15.34], [3.31, 11.81, 15.36], [2.34, 9.18, 15.46], [1.32, 6.54, 15.47], [1.96, 4.35, 17.72], [0.95, 1.71, 17.71], [0.69, 8.72, 17.76], [-0.32, 6.09, 17.79], [6.25, 7.84, 17.76], [5.24, 5.21, 17.71], [1.69, 11.35, 17.7], [4.99, 12.23, 17.74], [3.97, 9.61, 17.78], [2.96, 6.98, 17.79], [5.33, 6.41, 0.51], [-1.0, 4.23, 0.6], [5.38, 10.83, 0.46], [6.61, 4.23, 0.4], [1.54, 4.2, 0.51], [0.27, 6.45, 0.61], [-0.95, 8.66, 0.38], [0.27, 2.04, 0.42], [2.83, 6.38, 0.56], [1.56, 8.64, 0.52], [2.83, 2.08, 0.35], [4.1, 8.59, 0.52], [2.83, 10.81, 0.43], [4.09, 4.24, 0.41], [6.65, 5.69, 2.52], [0.31, 3.49, 2.58], [-0.98, 5.69, 2.62], [5.38, 12.28, 2.5], [2.86, 3.5, 2.52], [1.56, 5.68, 2.61], [0.3, 7.91, 2.59], [1.6, 1.33, 2.48], [4.1, 5.67, 2.57], [2.82, 7.87, 2.58], [1.58, 10.09, 2.53], [5.34, 7.86, 2.6], [4.1, 10.07, 2.54], [5.38, 3.51, 2.5], [1.57, 7.14, 4.66], [2.85, 9.32, 4.63], [4.14, 2.77, 4.6], [2.85, 4.95, 4.64], [5.36, 9.32, 4.66], [4.13, 11.52, 4.58], [5.4, 4.96, 4.59], [4.09, 7.13, 4.65], [-0.95, 7.14, 4.65], [0.35, 0.58, 4.57], [6.64, 7.14, 4.62], [0.33, 9.35, 4.63], [1.61, 2.77, 4.6], [0.31, 4.95, 4.66], [2.84, 6.4, 6.74], [4.11, 8.57, 6.75], [2.88, 10.76, 6.66], [4.14, 4.23, 6.66], [6.65, 8.59, 6.72], [5.39, 10.76, 6.72], [6.68, 4.21, 6.62], [5.39, 6.41, 6.67], [0.33, 6.4, 6.74], [-0.92, 8.59, 6.69], [0.35, 2.03, 6.64], [1.6, 8.59, 6.73], [2.88, 2.04, 6.69], [1.61, 4.22, 6.7], [4.16, 5.7, 8.74], [5.44, 7.86, 8.81], [4.13, 9.99, 8.82], [2.89, 12.21, 8.64], [0.38, 3.47, 8.75], [-0.9, 5.66, 8.82], [5.37, 12.2, 8.74], [6.68, 5.66, 8.65], [1.62, 5.65, 8.85], [0.34, 7.85, 8.8], [1.59, 1.31, 8.72], [2.86, 7.81, 8.89], [2.92, 3.53, 8.76], [5.45, 4.8, 10.62], [6.8, 6.97, 10.79], [5.42, 9.37, 10.94], [3.84, 11.35, 10.88], [1.82, 2.82, 10.83], [0.33, 4.78, 10.91], [-1.03, 7.17, 10.85], [5.34, 13.62, 10.77], [3.06, 5.01, 10.92], [1.43, 6.99, 11.0], [0.2, 9.37, 10.79], [4.34, 7.16, 10.96], [2.66, 9.13, 11.01], [1.62, 10.08, 8.86]], "top_of_the_easiest_route_A": [[3.62, 4.77, 20.0], [0.04, 10.9, 20.0], [2.33, 9.19, 20.1], [1.36, 6.51, 20.11], [0.34, 3.87, 20.05], [6.9, 5.65, 20.02], [3.34, 11.82, 20.03], [-0.98, 8.27, 20.04], [5.62, 10.02, 20.08], [4.63, 7.39, 20.05], [4.9, 8.84, 22.41], [6.29, 11.15, 22.4], [5.03, 13.2, 22.3], [6.22, 6.82, 22.32], [1.11, 6.77, 22.62], [0.08, 9.01, 22.3], [1.11, 2.26, 22.24], [7.39, 9.02, 22.46], [2.48, 8.84, 22.6], [1.38, 11.19, 22.22], [2.27, 4.45, 22.22], [3.82, 10.99, 22.42], [5.09, 4.63, 22.24], [3.55, 6.62, 22.31], [6.22, 7.92, 13.15], [5.26, 5.26, 13.0], [5.0, 12.23, 13.14], [3.94, 9.63, 13.19], [2.94, 6.98, 13.22], [1.89, 4.37, 13.16], [0.93, 1.73, 13.09], [1.68, 11.36, 12.99], [0.7, 8.72, 13.17], [-0.33, 6.14, 13.2], [0.3, 3.92, 15.44], [6.87, 5.67, 15.38], [-0.96, 8.3, 15.44], [5.6, 10.05, 15.48], [4.6, 7.42, 15.46], [3.61, 4.78, 15.38], [0.05, 10.92, 15.37], [3.33, 11.8, 15.4], [2.33, 9.18, 15.47], [1.32, 6.54, 15.49], [1.96, 4.34, 17.73], [0.95, 1.71, 17.71], [0.69, 8.72, 17.77], [-0.32, 6.09, 17.8], [6.25, 7.84, 17.76], [5.24, 5.22, 17.71], [1.69, 11.35, 17.71], [4.99, 12.23, 17.74], [3.97, 9.61, 17.8], [2.97, 6.98, 17.79], [5.33, 6.42, 0.51], [-1.0, 4.24, 0.61], [5.38, 10.83, 0.46], [6.62, 4.24, 0.39], [1.54, 4.21, 0.51], [0.27, 6.46, 0.61], [-0.94, 8.67, 0.38], [0.28, 2.04, 0.41], [2.82, 6.38, 0.56], [1.56, 8.64, 0.51], [2.83, 2.09, 0.34], [4.1, 8.6, 0.52], [2.83, 10.81, 0.41], [4.09, 4.25, 0.4], [6.66, 5.7, 2.5], [0.31, 3.5, 2.58], [-0.98, 5.7, 2.63], [5.39, 12.28, 2.49], [2.86, 3.52, 2.5], [1.55, 5.68, 2.61], [0.3, 7.91, 2.58], [1.61, 1.34, 2.47], [4.1, 5.68, 2.56], [2.82, 7.87, 2.58], [1.58, 10.09, 2.5], [5.34, 7.87, 2.61], [4.1, 10.07, 2.53], [5.39, 3.52, 2.47], [1.57, 7.14, 4.67], [2.85, 9.32, 4.6], [4.15, 2.76, 4.52], [2.85, 4.96, 4.61], [5.35, 9.33, 4.67], [4.14, 11.53, 4.56], [5.42, 4.98, 4.53], [4.09, 7.14, 4.66], [-0.95, 7.16, 4.66], [0.37, 0.6, 4.54], [6.64, 7.15, 4.62], [0.34, 9.35, 4.61], [1.63, 2.8, 4.59], [0.31, 4.95, 4.68], [2.85, 6.39, 6.77], [4.1, 8.57, 6.76], [2.88, 10.74, 6.61], [4.21, 4.18, 6.49], [6.63, 8.6, 6.72], [5.36, 10.79, 6.73], [6.71, 4.24, 6.56], [5.36, 6.39, 6.68], [0.29, 6.42, 6.74], [-0.92, 8.64, 6.7], [0.38, 2.1, 6.6], [1.6, 8.58, 6.72], [2.91, 2.07, 6.66], [1.66, 4.25, 6.76], [3.49, 4.82, 8.62], [5.38, 7.85, 8.8], [4.08, 10.0, 8.86], [2.96, 12.2, 8.54], [0.34, 3.57, 8.72], [-1.01, 5.72, 8.83], [5.38, 12.27, 8.76], [6.76, 5.73, 8.56], [1.41, 5.78, 8.87], [0.3, 7.97, 8.82], [1.62, 1.44, 8.7], [2.86, 7.77, 8.91], [1.61, 10.05, 8.69], [3.92, 3.01, 10.38], [6.72, 7.13, 10.74], [5.4, 9.59, 10.99], [1.59, 2.96, 10.79], [0.28, 4.96, 10.91], [-1.02, 7.36, 10.91], [5.2, 13.74, 10.79], [2.92, 5.24, 10.96], [1.42, 7.18, 10.99], [0.15, 9.58, 10.8], [4.27, 7.43, 11.04], [2.59, 9.38, 10.95], [3.8, 11.6, 10.9], [5.25, 5.17, 10.29]]}, "run_times": ["search for forms and paths on the learned potential PET-MAD, 24 runs (107 to 138 atoms): 2 to 2,328 s each on 8 vCPUs (AMD EPYC, AMD EPYC 9755, Intel Xeon).", "search for forms and paths on the learned potential PET-MAD, 3 runs (137 to 139 atoms): 45 to 7,043 s each on 16 vCPUs (AMD EPYC 9755, Intel Xeon).", "force constants on the learned potential PET-MAD, from which DFT's optimiser starts, 17 runs (137 to 138 atoms): 48 to 382 s each on 8 vCPUs (AMD EPYC, AMD EPYC 9755, Intel Xeon).", "r²SCAN relaxations of forms, paths and saddles in the DFT code, 21 runs (137 to 138 atoms): 17 to 281 s each on one H100.", "r²SCAN single point, with a search for lower electronic states, in the DFT code, 12 runs (137 to 138 atoms): 59 to 87 s each on one H100.", "PBEsol stresses of the perfect crystal, for its lattice, in the DFT code (1 atoms): 4 s on 16 vCPUs (AMD EPYC).", "PBEsol single point, with a search for lower electronic states, in the DFT code, 5 runs (137 to 138 atoms): 27 to 35 s each on one H100.", "RPBE stresses of the perfect crystal, for its lattice, in the DFT code (1 atoms): 5 s on 16 vCPUs (AMD EPYC).", "RPBE single point, with a search for lower electronic states, in the DFT code, 5 runs (137 to 138 atoms): 29 to 35 s each on one H100.", "r²SCAN single point, with a search for lower electronic states, in the DFT code, 7 runs (107 to 138 atoms): 29 to 64 s each on one H200.", "PBEsol single point, with a search for lower electronic states, in the DFT code (138 atoms): 25 s on one H200.", "RPBE single point, with a search for lower electronic states, in the DFT code (138 atoms): 27 s on one H200.", "r²SCAN relaxations of forms, paths and saddles in the DFT code, 11 runs (107 to 108 atoms): 127 to 453 s each on 8 vCPUs (AMD EPYC, Intel Xeon).", "PBEsol single point, with a search for lower electronic states, in the DFT code, 5 runs (107 to 108 atoms): 311 to 593 s each on 8 vCPUs (AMD EPYC, Intel Xeon).", "RPBE single point, with a search for lower electronic states, in the DFT code, 5 runs (107 to 108 atoms): 339 to 633 s each on 8 vCPUs (AMD EPYC, Intel Xeon).", "r²SCAN single point, with a search for lower electronic states, in the DFT code (108 atoms): 371 s on 16 vCPUs (AMD EPYC)."]}